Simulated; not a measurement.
{"formula": "GeB3", "space_group": "Imma", "property": "Raman spectrum", "method": {"name": "harmonic modes at Γ, from force constants, Born charges and Raman tensors by perturbation theory in r²SCAN, with Placzek's formula for a powder's areas at 532 nm and 300 K, off resonance", "program": "The DFT code, with our own scripts for the modes, their symmetries and their areas", "known_error": "In our tests on 40 insulators, half of 110 measured Raman lines were met within 1.4%, and nine in ten within 7%; the line of largest area was the one that is measured strongest in 8 of 10 crystals (whose spectra we took from memory), and no efficiency was set against a measured one."}, "notes": ["Strongest means of largest area. Widths aren't calculated, and a narrow line may stand taller.", "Only a few kinds of bond are examined in naming a mode's motion, so it may also stretch others.", "The remaining notes are on the crystal's structure and ground state.", "The gap in r²SCAN is typically 20 to 30% too narrow, by our tests."], "caution": "Some of these results are doubtful; see the notes after them.", "values": {"lines_allowed_by_symmetry": 48, "strongest_line_cm-1": 118, "strongest_line_percent_of_area": 33, "strongest_line_efficiency_1e-9_per_cm_per_sr": 3900, "total_efficiency_1e-9_per_cm_per_sr": 12000, "lines": [{"frequency_cm-1": 118, "symmetry": "B1g", "area_percent_of_strongest": 100, "kinetic_energy_and_motion": "Ge 99%"}, {"frequency_cm-1": 140, "symmetry": "B2g", "area_percent_of_strongest": "<1", "kinetic_energy_and_motion": "Ge 99%"}, {"frequency_cm-1": 158, "symmetry": "B3g", "area_percent_of_strongest": "<1", "kinetic_energy_and_motion": "Ge 98%"}, {"frequency_cm-1": 171, "symmetry": "Ag", "area_percent_of_strongest": 10, "kinetic_energy_and_motion": "Ge 98%"}, {"frequency_cm-1": 194, "symmetry": "B2g", "area_percent_of_strongest": "<1", "kinetic_energy_and_motion": "Ge 90%"}, {"frequency_cm-1": 210, "symmetry": "Ag", "area_percent_of_strongest": "<1", "kinetic_energy_and_motion": "Ge 91%"}, {"frequency_cm-1": 215, "symmetry": "B3g", "area_percent_of_strongest": 6, "kinetic_energy_and_motion": "Ge 91%"}, {"frequency_cm-1": 227, "symmetry": "B1g", "area_percent_of_strongest": 23, "kinetic_energy_and_motion": "Ge 94%"}, {"frequency_cm-1": 232, "symmetry": "B3g", "area_percent_of_strongest": "<1", "kinetic_energy_and_motion": "Ge 97%"}, {"frequency_cm-1": 255, "symmetry": "Ag", "area_percent_of_strongest": 18, "kinetic_energy_and_motion": "Ge 86%"}, {"frequency_cm-1": 258, "symmetry": "B1g", "area_percent_of_strongest": "<1", "kinetic_energy_and_motion": "B 100%"}, {"frequency_cm-1": 270, "symmetry": "B2g", "area_percent_of_strongest": 4, "kinetic_energy_and_motion": "Ge 96%"}, {"frequency_cm-1": 279, "symmetry": "Ag", "area_percent_of_strongest": 13, "kinetic_energy_and_motion": "Ge 98%"}, {"frequency_cm-1": 321, "symmetry": "B2g", "area_percent_of_strongest": "<1", "kinetic_energy_and_motion": "B 87%"}, {"frequency_cm-1": 344, "symmetry": "Ag", "area_percent_of_strongest": 10, "kinetic_energy_and_motion": "B 82%, Ge 18%"}, {"frequency_cm-1": 392, "symmetry": "B3g", "area_percent_of_strongest": 2, "kinetic_energy_and_motion": "B 97%"}, {"frequency_cm-1": 436, "symmetry": "B1g", "area_percent_of_strongest": 5, "kinetic_energy_and_motion": "B 99%"}, {"frequency_cm-1": 474, "symmetry": "B2g", "area_percent_of_strongest": 1, "kinetic_energy_and_motion": "B 99%"}, {"frequency_cm-1": 521, "symmetry": "B3g", "area_percent_of_strongest": "<1", "kinetic_energy_and_motion": "B 99%; stretches B–B"}, {"frequency_cm-1": 586, "symmetry": "B1g", "area_percent_of_strongest": "<1", "kinetic_energy_and_motion": "B 100%"}, {"frequency_cm-1": 619, "symmetry": "Ag", "area_percent_of_strongest": 4, "kinetic_energy_and_motion": "B 98%"}, {"frequency_cm-1": 620, "symmetry": "B3g", "area_percent_of_strongest": "<1", "kinetic_energy_and_motion": "B 99%"}, {"frequency_cm-1": 658, "symmetry": "B3g", "area_percent_of_strongest": "<1", "kinetic_energy_and_motion": "B 98%"}, {"frequency_cm-1": 658, "symmetry": "Ag", "area_percent_of_strongest": 2, "kinetic_energy_and_motion": "B 100%; stretches B–B"}, {"frequency_cm-1": 673, "symmetry": "B2g", "area_percent_of_strongest": "<1", "kinetic_energy_and_motion": "B 99%"}, {"frequency_cm-1": 676, "symmetry": "B1g", "area_percent_of_strongest": 2, "kinetic_energy_and_motion": "B 97%"}, {"frequency_cm-1": 689, "symmetry": "Ag", "area_percent_of_strongest": 2, "kinetic_energy_and_motion": "B 97%"}, {"frequency_cm-1": 705, "symmetry": "B3g", "area_percent_of_strongest": "<1", "kinetic_energy_and_motion": "B 96%"}, {"frequency_cm-1": 708, "symmetry": "Ag", "area_percent_of_strongest": 7, "kinetic_energy_and_motion": "B 100%"}, {"frequency_cm-1": 728, "symmetry": "Ag", "area_percent_of_strongest": 3, "kinetic_energy_and_motion": "B 98%"}, {"frequency_cm-1": 735, "symmetry": "B2g", "area_percent_of_strongest": "<1", "kinetic_energy_and_motion": "B 100%; stretches B–B"}, {"frequency_cm-1": 737, "symmetry": "B1g", "area_percent_of_strongest": "<1", "kinetic_energy_and_motion": "B 100%; stretches B–B"}, {"frequency_cm-1": 743, "symmetry": "B1g", "area_percent_of_strongest": "<1", "kinetic_energy_and_motion": "B 100%; stretches B–B"}, {"frequency_cm-1": 757, "symmetry": "B2g", "area_percent_of_strongest": "<1", "kinetic_energy_and_motion": "B 100%; stretches B–B"}, {"frequency_cm-1": 777, "symmetry": "B3g", "area_percent_of_strongest": 1, "kinetic_energy_and_motion": "B 100%; stretches B–B"}, {"frequency_cm-1": 787, "symmetry": "B3g", "area_percent_of_strongest": "<1", "kinetic_energy_and_motion": "B 99%; stretches B–B"}, {"frequency_cm-1": 796, "symmetry": "B2g", "area_percent_of_strongest": "<1", "kinetic_energy_and_motion": "B 100%; stretches B–B"}, {"frequency_cm-1": 882, "symmetry": "B3g", "area_percent_of_strongest": "<1", "kinetic_energy_and_motion": "B 99%; stretches B–B"}, {"frequency_cm-1": 883, "symmetry": "Ag", "area_percent_of_strongest": 24, "kinetic_energy_and_motion": "B 100%; stretches B–B"}, {"frequency_cm-1": 891, "symmetry": "B2g", "area_percent_of_strongest": "<1", "kinetic_energy_and_motion": "B 100%; stretches B–B"}, {"frequency_cm-1": 892, "symmetry": "B1g", "area_percent_of_strongest": 9, "kinetic_energy_and_motion": "B 100%; stretches B–B"}, {"frequency_cm-1": 899, "symmetry": "B3g", "area_percent_of_strongest": "<1", "kinetic_energy_and_motion": "B 99%; stretches B–B"}, {"frequency_cm-1": 906, "symmetry": "Ag", "area_percent_of_strongest": 6, "kinetic_energy_and_motion": "B 99%; stretches B–B"}, {"frequency_cm-1": 919, "symmetry": "B1g", "area_percent_of_strongest": 12, "kinetic_energy_and_motion": "B 99%; stretches B–B"}, {"frequency_cm-1": 964, "symmetry": "Ag", "area_percent_of_strongest": 7, "kinetic_energy_and_motion": "B 99%; stretches B–B"}, {"frequency_cm-1": 969, "symmetry": "B3g", "area_percent_of_strongest": "<1", "kinetic_energy_and_motion": "B 99%; stretches B–B"}, {"frequency_cm-1": 1015, "symmetry": "Ag", "area_percent_of_strongest": 25, "kinetic_energy_and_motion": "B 100%; stretches B–B"}, {"frequency_cm-1": 1041, "symmetry": "B2g", "area_percent_of_strongest": 2, "kinetic_energy_and_motion": "B 100%; stretches B–B"}], "optical_modes_by_where_symmetry_allows_them": {"Raman": "14Ag + 10B1g + 11B2g + 13B3g", "infrared": "13B1u + 12B2u + 10B3u", "neither Raman nor infrared": "10Au"}, "mean_electronic_permittivity": 10.39}, "structure": {"cell": {"a": 8.471, "b": 12.801, "c": 6.273}, "sites": [["Ge", "8h", 0, 0.1521, 0.0037], ["Ge", "8i", 0.2262, 0.25, 0.5595], ["B", "8h", 0, 0.0673, 0.7254], ["B", "8h", 0, 0.072, 0.2803], ["B", "16j", 0.1086, 0.1099, 0.5031], ["B", "16j", 0.1749, 0.0015, 0.3449]], "relaxed_in": "r²SCAN", "starting_structure": "a guess, made by putting other elements into another crystal's structure, and relaxing or resizing it with learned potentials"}, "ground_state": {"method": "r²SCAN", "program": "dft", "energy_above_hull_meV_per_atom": 0, "magnetic_order": "none"}, "notes_on_the_results": {"notes": ["In the vibration at 118 cm⁻¹, with the largest move of an atom taken as 0.1 Å, the first-order changes of length include −0.08 to +0.08 Å for Ge–Ge (2.42 to 2.67 Å long, and changing most at 2.67).", "For the three strongest lines, the sites with at least 15% of the kinetic energy are: Ge1 (98%) in the B1g line at 118 cm⁻¹; B4 (94%) in the Ag line at 1015 cm⁻¹; B3 (38%), B2 (30%) and B1 (24%) in the Ag line at 883 cm⁻¹. An element's sites are numbered in the structure's order.", "With a least direct gap of only 1.88 eV in r²SCAN, the Raman strengths are rough, and in our test a gap of 1.2 eV gave ZnO the wrong strongest line. They grow fast as a gap narrows, so any error in the gap shows in them, and a laser of 2.33 eV that is near the real gap, or above it, gives other strengths, by resonance.", "A separate calculation of its harmonic spectrum, by frozen waves, found no imaginary mode at its own wavevectors."]}, "run_times": {"this_property": ["r²SCAN DFPT Γ-point phonons, permittivity and Born charges with their ground state (32 atoms, 72 k-points, further k-points of its own for the field's response): 70 s on 16 vCPUs (AMD EPYC).", "r²SCAN DFPT Raman tensors and χ⁽²⁾ with their ground state (32 atoms, 4×4×4 k-mesh, 6×6×6 k-mesh for the density and further k-points of its own for the field's response): 5.7 min on 16 vCPUs (AMD EPYC).", "Together these used 1.8 vCPU-hours."]}}